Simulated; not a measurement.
{"subject": "Segregation of C to the Σ17 (530)[001] symmetric tilt boundary of W (bcc)", "series": ["Guests at the Σ17 (530)[001] symmetric tilt boundary of W (bcc), in which the guest changes", "C at the grain boundaries of W (bcc), in which the boundary changes", "C at the Σ17 (530)[001] symmetric tilt boundary of bcc metals, in which the host changes"], "method": "Plane-wave PAW r²SCAN, at a cutoff of 390 eV, with no spin–orbit coupling, zero-point energy or entropy. The periodic cell has 144 sites and one guest for every 0.88 nm² of the boundary, 9.5 Å from its images. Its size is fixed, and its second boundary, whose atoms are held, is 13.3 Å away. The learned potential PET-MAD proposed forms at the boundary from 62 starts. r²SCAN relaxed 7 of those forms, mostly the likeliest to be lowest. The perfect crystal, in a cell of 128 sites, was searched likewise. The starts had the guest both on sites and in holes, and an atom that it replaces goes to the perfect crystal. A guest beside a vacancy wasn't tried, and a large one may lie lower there. Relaxations ran to 0.015 eV/Å, looser than the program's default, on 4 k-points with a Gaussian smearing of 0.25 eV. Each energy is a single point on 25 k-points, at a smearing of 0.15 eV, with a search for lower electronic states, extrapolated to no smearing. In those the program solves a few k-points and interpolates to the rest, which isn't its default, and the search's trials take a coarser mesh. The other cells' meshes are about as dense. The other methods are such single points on r²SCAN's lowest structures, scaled to their own volume of W: PBEsol (390 eV, lengths × 0.9952) and RPBE (390 eV, lengths × 1.0091). Neighbours are an element's atoms up to 1.25 times as far as its nearest. A segregation energy is a form's energy less that of the guest's lowest form in the perfect crystal, so a negative one means that the boundary binds it. Whether the guest would dissolve or precipitate isn't tested.", "known_errors": "In our tests on 14 cases in metals, twice the area moved the lowest segregation energy by 0.04 eV on average (6% of the mean size, and at most 0.20 eV), and the change in the work of separation by 0.05 eV on average (5% of the mean size, and at most 0.39 eV). Harder searches on other potentials found a form over 0.05 eV lower, in the bulk or at the boundary, in none of 40 random cases, and on the faces in 1 of 40.", "lab_check": "This sort missed its lab check, of segregation energies in metals. Differences between guests' enthalpies in one metal were off by 0.43 eV, or 139% of their measured size. The median of three of our higher-energy boundaries stood for a polycrystal. Ours is the lowest site's energy at 0 K, while a measurement is made hot, and averages over many sites.", "clean_boundary": {"method": "r²SCAN", "crystal": "bcc", "sigma": 17, "disorientation_deg": 28.07, "energy_J_m2": 2.791, "excess_volume_A": 0.29, "work_of_separation_J_m2": 5.08, "roomiest_hole_radius_A": 2.07, "roomiest_hole_radius_in_the_bulk_A": 1.77, "repeat_in_coincidence_cells": 1, "found_by": "A search of 1,990 trials on interatomic potentials, ranked by the learned PET-MAD, varied the grains' slide, the boundary's number of atoms and its repeat, at the crystal's composition. r²SCAN relaxed the lowest candidates, and this is the lowest of those that ended soundly, or the simplest that ties with it. Another form lies within 3% of its energy."}, "in_the_perfect_crystal": [{"form": "interstitial", "r²SCAN": {"nearest_site_of_the_clean_cell_A": 1.58, "guest_to_neighbours_A": {"W": [1.93, 1.93, 2.2, 2.2, 2.2, 2.2]}, "guest_Voronoi_volume_A3": 9.3, "largest_move_of_the_host_A": 0.35, "guest_Bader_charge_e": -1.72}}, {"form": "in place of W", "r²SCAN": {"site_without_the_guest": {"neighbours": "14 W at a mean 2.92 Å", "Voronoi_volume_A3": 15.9}, "guest_off_that_site_A": 1.31, "guest_to_neighbours_A": {"W": [2.12, 2.14, 2.14, 2.14, 2.14]}, "guest_Voronoi_volume_A3": 13.2, "largest_move_of_the_host_A": 0.26, "guest_Bader_charge_e": -1.48, "above_the_lowest_eV": 1.44}}], "at_the_boundary": [{"form": "interstitial, 0.6 Å from the plane", "such_places_per_nm2": 6.83, "r²SCAN": {"nearest_site_of_the_clean_cell_A": 1.92, "guest_to_neighbours_A": {"W": [2.15, 2.15, 2.17, 2.18, 2.33, 2.45, 2.66]}, "guest_Voronoi_volume_A3": 10.8, "largest_move_of_the_host_A": 0.24, "guest_Bader_charge_e": -1.55, "segregation_energy_eV": -2.83}}, {"form": "interstitial, 1.6 Å from the plane", "such_places_per_nm2": 6.83, "r²SCAN": {"nearest_site_of_the_clean_cell_A": 1.39, "guest_to_neighbours_A": {"W": [2.04, 2.08, 2.1, 2.11, 2.26, 2.29]}, "guest_Voronoi_volume_A3": 10.3, "largest_move_of_the_host_A": 0.75, "guest_Bader_charge_e": -1.68, "segregation_energy_eV": -2.45}}, {"form": "interstitial, 2.0 Å from the plane", "such_places_per_nm2": 6.83, "r²SCAN": {"nearest_site_of_the_clean_cell_A": 1.55, "guest_to_neighbours_A": {"W": [2.09, 2.11, 2.12, 2.14, 2.24, 2.32]}, "guest_Voronoi_volume_A3": 10.5, "largest_move_of_the_host_A": 0.66, "guest_Bader_charge_e": -1.64, "segregation_energy_eV": -2.27}}, {"form": "interstitial, 0.6 Å from the plane", "such_places_per_nm2": 6.83, "r²SCAN": {"nearest_site_of_the_clean_cell_A": 1.67, "guest_to_neighbours_A": {"W": [2.02, 2.05, 2.09, 2.1, 2.31, 2.33]}, "guest_Voronoi_volume_A3": 10.3, "largest_move_of_the_host_A": 0.35, "guest_Bader_charge_e": -1.68, "segregation_energy_eV": -2.17}}, {"form": "interstitial, 1.0 Å from the plane", "such_places_per_nm2": 6.83, "r²SCAN": {"nearest_site_of_the_clean_cell_A": 1.56, "guest_to_neighbours_A": {"W": [2.05, 2.09, 2.12, 2.18, 2.2]}, "guest_Voronoi_volume_A3": 11.8, "largest_move_of_the_host_A": 0.78, "guest_Bader_charge_e": -1.51, "segregation_energy_eV": -2.06}}, {"form": "interstitial, 0.5 Å from the plane", "such_places_per_nm2": 6.83, "r²SCAN": {"nearest_site_of_the_clean_cell_A": 1.67, "guest_to_neighbours_A": {"W": [2.03, 2.04, 2.22, 2.25, 2.36, 2.39]}, "guest_Voronoi_volume_A3": 11.4, "largest_move_of_the_host_A": 0.37, "guest_Bader_charge_e": -1.49, "segregation_energy_eV": -1.95}}], "lowest_form": {"segregation_energy_eV": {"r²SCAN": -2.83, "PBEsol": -2.73, "RPBE": -2.51}, "agreement": "The methods agree on the sign. In r²SCAN, PBEsol and RPBE the boundary binds the guest. They span 0.32 eV, or 11% of the largest."}, "cohesion": {"method": "The cell is parted at the weakest cut that was found for the clean boundary (others may be as weak) by 13 Å of vacuum, with a dipole correction, and relaxed. The change in the work of separation is the guest's energy on the faces less that in its lowest form at the boundary (Rice and Wang's measure), so a positive one strengthens it and a negative one embrittles it. This is ideal brittle parting, with no plasticity, and it matters only as far as the guest gathers there. r²SCAN relaxed 1 of the potential's forms on the faces.", "lab_check": "This sort passed its lab check, of the sign of a guest's effect on cohesion in metals. Most of those measurements are loose, and the size of the change is unchecked.", "with_the_guest_in_its_lowest_form_on_or_just_under_either_face": {"form": "added, 0.2 Å beneath the outermost plane of a face", "r²SCAN": {"guest_to_neighbours_A": {"W": [2.16, 2.16, 2.2, 2.21, 2.23]}, "largest_move_of_the_host_A": 0.23, "guest_Bader_charge_e": -1.52, "change_in_work_function_eV": 0.07, "segregation_energy_eV": -3.49}, "change_in_work_of_separation_eV_per_guest": {"r²SCAN": -0.66, "PBEsol": -0.57, "RPBE": -0.66}, "at_this_coverage": {"r²SCAN": {"J_m2": -0.12, "percent_of_the_clean_work": -2.4}}, "agreement": "The methods agree on the sign. In r²SCAN, PBEsol and RPBE it lowers the work of separation of the boundary. They span 0.09 eV, or 14% of the largest."}, "with_the_guest_left_where_that_cut_finds_it": "the same form"}, "structure": {"about": "The lowest form at the boundary, relaxed in r²SCAN, in Å, from the guest outwards. The boundary is normal to z.", "cell": [[9.507, 0.0, 0.0], [4.753, 9.239, 0.0], [0.0, 0.0, 26.667]], "atoms": "C 0.00 0.00 0.00; W 1.05 1.12 -1.50; W 1.57 -1.47 -0.03; W -1.16 1.19 1.40; W -1.61 -1.48 -0.03; W 0.22 -1.02 2.09; W -0.29 -1.13 -2.16; W 1.98 1.18 1.35; W -2.13 1.09 -1.41; W 0.49 3.38 1.05; W -0.66 3.32 -1.16; W 0.03 -3.66 0.07; W -2.94 -0.99 2.09; W 2.88 -1.14 -2.17; W 0.34 1.72 3.63; W -0.46 1.57 -3.72; W 3.39 -0.98 2.08; W -3.45 -1.14 -2.17; W -1.31 -3.19 2.52; W 2.52 3.30 -1.14; W 1.22 -3.33 -2.56; W -1.28 -0.43 4.20; W -2.68 3.37 1.04; W 1.85 -3.18 2.52; W 1.18 -0.60 -4.28; W 4.17 1.09 -1.41; W 1.89 -0.44 4.19; W -1.94 -3.33 -2.56; W -1.98 -0.60 -4.27; W -3.14 -3.63 0.11; W 2.72 1.56 -3.73; W -2.83 1.72 3.65; W -4.77 -1.33 -0.04; W 3.65 3.33 1.06; W 1.11 3.78 -3.24; W -1.23 3.93 3.13; W 3.50 1.71 3.63; W 1.94 3.92 3.12; W -2.06 3.77 -3.24; W -3.62 1.55 -3.70; W 0.31 -2.61 4.73; W 5.20 1.18 1.36; W -0.40 -2.78 -4.80; W -4.49 -3.17 2.52; W -2.85 -2.61 4.73; W -4.45 -0.43 4.20; W 4.35 -0.60 -4.28; W 2.76 -2.79 -4.80; W -1.25 2.29 5.80; W 1.15 2.10 -5.89; W 0.32 0.13 6.37; W -0.42 -0.07 -6.45; W 1.92 2.29 5.80; W 4.27 3.77 -3.23; W -2.02 2.10 -5.90; W -3.57 -2.78 -4.81; W -5.11 -3.32 -2.56; W 5.70 3.26 -1.16; W -0.43 4.29 -5.36; W 0.33 4.47 5.28; W -2.85 0.12 6.37; W 2.75 -0.07 -6.45; W 5.11 3.92 3.12; W -6.27 -3.61 0.14; W 3.49 0.13 6.37; W -1.26 -2.05 6.89; W -3.59 -0.07 -6.45; W 2.74 4.29 -5.36; W 1.16 -2.25 -6.96; W 1.91 -2.05 6.89; W -2.01 -2.25 -6.96; W 4.32 2.10 -5.89; W 3.50 4.46 5.28; W 5.09 2.29 5.80; W -6.02 -2.61 4.73; W -4.43 -2.05 6.89; W 0.35 2.85 7.97; W -0.44 2.63 -8.06; W 0.34 -4.21 7.45; W -1.27 0.69 8.53; W 1.16 0.46 -8.61; W -0.43 -4.42 -7.54; W 1.90 0.69 8.53; W -2.01 0.46 -8.62; W 2.73 2.63 -8.06; W -2.82 2.85 7.97; W -5.18 -2.25 -6.97; W -2.83 -4.21 7.45; W 5.90 4.28 -5.36; W 3.51 2.85 7.97; W 0.31 -1.51 9.06; W -0.42 -1.72 -9.14; W -3.60 -4.42 -7.54; W 6.67 4.47 5.28; W -2.85 -1.51 9.06; W 4.33 0.46 -8.62; W 2.75 -1.72 -9.14; W 3.48 -1.51 9.06; W 5.07 0.69 8.53; W -3.59 -1.72 -9.14; W 5.90 2.63 -8.06; W -1.19 -3.64 9.65; W -6.00 -4.21 7.45; W 1.98 -3.64 9.65; W 1.13 -3.89 -9.70; W -2.04 -3.89 -9.70; W -1.16 3.39 10.10; W 1.12 3.15 -10.22; W 2.00 3.39 10.10; W 0.26 1.25 10.79; W -0.38 1.00 -10.82; W -2.05 3.15 -10.22; W -6.77 -4.42 -7.54; W -4.36 -3.64 9.65; W 2.79 1.00 -10.82; W -2.91 1.25 10.79; W -1.38 -0.93 11.13; W 1.79 -0.93 11.13; W 3.43 1.25 10.79; W 1.22 -1.20 -11.26; W -3.55 1.00 -10.82; W -1.95 -1.20 -11.26; W 4.29 3.15 -10.22; W -5.21 -3.89 -9.70; W 5.17 3.39 10.10; W -4.55 -0.93 11.13; W -5.11 -1.20 -11.26; W -0.53 -3.37 -11.95; W 0.59 -3.18 12.00; W -2.58 -3.18 12.00; W 2.64 -3.37 -11.95; W 0.64 3.82 12.20; W -0.59 3.69 -12.30; W -3.70 -3.37 -11.95; W -2.53 3.82 12.20; W 2.58 3.69 -12.30; W 1.39 1.44 -13.17; W -0.16 -0.80 13.30; W 3.81 3.82 12.20; W -1.78 1.44 -13.17; W 3.01 -0.80 13.30; W -5.74 -3.18 12.00; W -3.32 -0.80 13.30; W 4.55 1.44 -13.17; W 5.75 3.69 -12.30"}, "run_times": ["relaxations with the learned potential PET-MAD, which propose the guest's sites, 4 runs (128 to 144 atoms): 58 to 248 s each on 16 vCPUs (AMD EPYC).", "r²SCAN relaxation, 18 runs (128 to 145 atoms): 101 to 1,730 s each on 8 vCPUs (AMD EPYC, AMD EPYC 9755, Intel Xeon, Intel Xeon 6975P-C).", "r²SCAN single point, with a search for lower electronic states, in the DFT code, 2 runs (128 to 144 atoms): 259 to 935 s each on 16 vCPUs (AMD EPYC).", "r²SCAN single point, with a search for lower electronic states, in the DFT code, 2 runs (128 to 129 atoms): 32 to 33 s each on one H200.", "PBEsol stresses of the perfect crystal, for its lattice, in the DFT code (1 atoms): 4 s on 16 vCPUs (AMD EPYC).", "PBEsol single point, with a search for lower electronic states, in the DFT code, 5 runs (129 to 145 atoms): 13 to 46 s each on one H100.", "PBEsol single point, with a search for lower electronic states, in the DFT code (128 atoms): 15 s on one H200.", "RPBE stresses of the perfect crystal, for its lattice, in the DFT code (1 atoms): 5 s on 16 vCPUs (AMD EPYC).", "RPBE single point, with a search for lower electronic states, in the DFT code, 2 runs (128 to 129 atoms): 14 to 19 s each on one H200.", "r²SCAN single point, with a search for lower electronic states, in the DFT code, 8 runs (144 to 145 atoms): 46 to 86 s each on one H100.", "RPBE single point, with a search for lower electronic states, in the DFT code, 4 runs (144 to 145 atoms): 23 to 42 s each on one H100."]}